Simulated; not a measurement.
{"material": "P-3m1 SrZn₂As₂(0001) on P-3m1 Ge₂Sb₂Te₅(0001)", "family": "junctions of semiconductors and insulators", "design": {"substrate": "Ge2Sb2Te5", "film": "SrZn2As2", "fit": 1}, "method": "One abrupt interface between two stoichiometric slabs in vacuum, at 0 K, with the film strained to the substrate. Indices are on the axes of each space group's standard setting. Each crystal was relaxed beforehand in r²SCAN+rVV10 in VASP. The learned potential PET-MAD ranked its faces and endings, and with D3 chose the arrangement, and but for magnetic metals and some other magnets set the film's thinning and inner displacements and each slab's far face, which DFT holds as they are. r²SCAN+rVV10 in our DFT code (PAW, 480 eV, dipole correction) relaxed up to 6 Å on each side of the interface, and the same atoms of each slab alone, for up to three pairs of endings. The values are those of the pair with the highest work of separation less the cost of its two cuts, which is the potential's less what the bare slabs gain in DFT. Band edges are those of the unstrained bulk crystals in HSE06, plus any spin–orbit shift from r²SCAN in VASP, lined up by the atoms' potentials in each slab's middle, and followed to the interface along any field there.", "check_against_measurements": {"summary": "The valence offsets were compared with published measurements on 103 pairs, whatever face was measured, and the conduction offsets on 40, many of them derived from measured gaps. They were 0.91 and 0.93 eV off (root mean square). Half of the valence offsets were within 0.38 eV, but 19 missed by over 1 eV, and the worst by 3.9 eV. Sorted afterwards, those with a face that is said to be made neutral by a partly filled plane, or with a warning of a field, did no better than predicting no change, and those with a gap of over 6 eV were about 1.2 eV off. The work and the dipole are unchecked. About a fifth of the library was added after this comparison: most of its magnets, ordered alloys and semimetals, every crystal of over 24 atoms, and those with Pr, Nd or a noble gas.", "properties": {"valence offset": {"bar": "missed, with a mean error in a change of 0.92 eV, against a bar of 0.35 and 1.76 for predicting no change", "least_change_taken_as_resolved": "0.95 eV"}, "conduction offset": {"bar": "missed, with a mean error in a change of 0.70 eV, against a bar of 0.35 and 1.42 for predicting no change", "least_change_taken_as_resolved": "0.95 eV"}}}, "warnings": ["Spin–orbit coupling may close or invert Ge₂Sb₂Te₅'s gap, which these edges don't allow for, so they may be out by a few tenths of an eV.", "Ge₂Sb₂Te₅ is a small ordered cell, which stands for a crystal whose mixed atoms are usually disordered. Its gap and band edges may differ from a random one's by a few tenths of an eV.", "Nothing tests how far the two crystals would react in time, or whether this interface could be grown. Other faces, endings or oxygen contents can give very different values."], "caution": "Some of these results are doubtful; see the notes after them.", "substrate": {"formula": "Ge2Sb2Te5", "space_group": "P-3m1", "lattice_lengths_A": [4.243, 4.243, 17.33], "face": "(0001)", "cells_in_the_ending": 1, "outer_planes_before_relaxing": "Te, Sb at 1.7 Å", "on_the_relaxed_bare_face": "each element's outermost atom lies at a depth of 0.0 Å for Te, 1.7 Å for Sb and 5.4 Å for Ge", "hse06_gap_eV": 0.33, "r2scan_rvv10_gap_without_spin_orbit_coupling_eV": 0.37, "spin_orbit_coupling_included": true, "bare_ionisation_energy_eV": 4.68, "bare_electron_affinity_eV": 4.35}, "film": {"formula": "SrZn2As2", "space_group": "P-3m1", "lattice_lengths_A": [4.202, 4.202, 7.247], "face": "(0001)", "cells_in_the_ending": 1, "outer_planes_before_relaxing": "Zn, As at 0.7 Å, Sr at 2.7 Å", "on_the_relaxed_bare_face": "each element's outermost atom lies at a depth of 0.0 Å for Zn, 0.3 Å for As and 2.4 Å for Sr", "note": "The lattice lengths are the unstrained crystal's, and the bare levels the strained film's.", "hse06_gap_eV": 1.09, "r2scan_rvv10_gap_without_spin_orbit_coupling_eV": 0.73, "spin_orbit_coupling_included": true, "bare_ionisation_energy_eV": 4.74, "bare_electron_affinity_eV": 3.65}, "fit": "1 cell of SrZn₂As₂(0001) on 1 of Ge₂Sb₂Te₅(0001), with [2-1-10] along [11-20], in 15.6 Å² and 38 atoms; the film is strained by +1.0% and +1.0% in the plane and −0.5% along its normal", "values": {"valence_offset_eV": 0.45, "conduction_offset_eV": 1.21, "work_of_separation_J_per_m2": 0.49, "shortest_distance_across_A": 2.84, "interface_dipole_eV": 0.52, "alignment": "a broken gap (type III), with the lower conduction edge in Ge₂Sb₂Te₅ and the higher valence edge in SrZn₂As₂"}, "standard_errors": {"valence_offset_eV": 0.2, "conduction_offset_eV": 0.2, "interface_dipole_eV": 0.2}, "definitions": {"valence_offset_eV": "The film's valence edge less the substrate's.", "conduction_offset_eV": "The film's conduction edge less the substrate's.", "work_of_separation_J_per_m2": "The energy to part the interface into two relaxed slabs, with the film still strained.", "shortest_distance_across_A": "The shortest distance between an atom of the substrate and one of the film.", "interface_dipole_eV": "How far joining raises the film's levels against the substrate's, from where a common vacuum level puts them.", "standard_errors": "Rough allowances for tied endings, a field in a slab, charge in r²SCAN's bands or a semimetal's gap on the k-mesh. They aren't statistical, and leave out the method's own error."}, "search": ["the learned potential PET-MAD, with D3's dispersion, relaxed 32 placings, and has a work of separation of 0.62 J/m² for this one", "Ge₂Sb₂Te₅ ends, before relaxing and in one cell of its face, in Te, Sb at 1.7 Å", "SrZn₂As₂ ends, before relaxing and in one cell of its face, in Zn, As at 0.7 Å, Sr at 2.7 Å"], "other_endings": [], "bonding": "shortest distance across 2.84 Å (Zn–Te, the film's atom first); contacts within 1.17 times their covalent radii and 0.7 Å of both atoms' shortest: Zn–Te 6.4 per nm² at 2.84 Å", "structure": {"cell_A": [[4.243, 0.0, 0.0], [-2.122, 3.675, 0.0], [0.0, 0.0, 76.8]], "symbols": "Te Sb Te Ge Te Ge Te Sb Te Te Sb Te Ge Te Ge Te Sb Te Zn As Sr As Zn Zn As Sr As Zn Zn As Sr As Zn Zn As Sr As Zn", "substrate_atoms": 18, "positions_from_the_learned_potential_A": [[2.12, 1.23, 7.95], [0.01, 0.0, 9.65], [0.0, 2.45, 11.67], [2.12, 1.22, 13.33], [0.0, 0.0, 15.05], [0.0, 2.45, 16.77], [2.12, 1.22, 18.43], [0.0, 0.0, 20.46], [0.0, 2.45, 22.16], [2.12, 1.22, 25.27], [0.0, 0.0, 26.97], [0.0, 2.45, 29.0], [2.12, 1.22, 30.66], [0.0, 0.0, 32.38], [0.0, 2.45, 34.1], [2.12, 1.23, 35.78], [2.12, 3.67, 37.77], [-0.0, 2.45, 39.48], [2.13, 1.24, 68.85], [0.01, 2.46, 68.51], [0.01, 0.01, 66.42], [2.13, 1.24, 64.46], [0.01, 2.46, 63.75], [2.13, 1.24, 61.88], [0.01, 2.46, 61.17], [0.01, 0.01, 59.21], [2.13, 1.24, 57.25], [0.01, 2.46, 56.54], [2.13, 1.24, 54.67], [0.01, 2.46, 53.96], [0.01, 0.01, 52.0], [2.13, 1.24, 50.04], [0.01, 2.46, 49.33], [2.13, 1.24, 47.46], [0.01, 2.46, 46.77], [0.0, 0.01, 44.78], [2.12, 1.23, 42.8], [0.0, 2.46, 42.28]], "relaxed_positions_A": [[2.12, 1.23, 7.95], [0.01, 0.0, 9.65], [0.0, 2.45, 11.67], [2.12, 1.22, 13.33], [0.0, 0.0, 15.05], [0.0, 2.45, 16.77], [2.12, 1.22, 18.43], [0.0, 0.0, 20.46], [0.0, 2.45, 22.16], [2.12, 1.22, 25.27], [0.0, 0.0, 26.97], [0.0, 2.45, 29.0], [2.12, 1.22, 30.66], [0.0, 0.0, 32.38], [0.0, 2.45, 34.1], [2.13, 1.22, 35.77], [2.11, 3.68, 37.77], [0.01, 2.44, 39.48], [2.13, 1.23, 68.88], [0.01, 2.45, 68.54], [0.01, 0.01, 66.44], [2.13, 1.23, 64.49], [0.01, 2.45, 63.78], [2.13, 1.23, 61.91], [0.01, 2.45, 61.2], [0.01, 0.0, 59.24], [2.13, 1.23, 57.28], [0.01, 2.45, 56.57], [2.13, 1.23, 54.7], [0.01, 2.45, 53.98], [0.01, 0.0, 52.02], [2.13, 1.23, 50.07], [0.01, 2.45, 49.35], [2.13, 1.23, 47.48], [0.01, 2.45, 46.78], [0.01, 0.0, 44.82], [2.13, 1.23, 42.78], [0.01, 2.45, 42.32]], "largest_force_eV_per_A": 0.02}, "notes_on_the_results": {"warnings": ["In r²SCAN's narrower gaps the two crystals' bands overlap, so charge that passes between them may make the offsets too small."]}, "run_times": ["structure search with the learned potential PET-MAD and D3 (38 atoms): 106 s on 16 vCPUs (AMD EPYC).", "r²SCAN+rVV10 potentials and edges of a bulk crystal in our DFT code, 2 runs (5 to 9 atoms): 5 to 9 s each on 16 vCPUs (AMD EPYC).", "HSE06 band edges of a bulk crystal in our DFT code, 2 runs (5 to 9 atoms): 7 to 17 s each on 16 vCPUs (AMD EPYC).", "r²SCAN+rVV10 relaxation of a slab in our DFT code, 3 runs (18 to 38 atoms): 27 to 152 s each on 16 vCPUs (Intel Xeon).", "r²SCAN+rVV10 single point of a slab in our DFT code, 3 runs (18 to 38 atoms): 24 to 213 s each on 16 vCPUs (Intel Xeon)."]}